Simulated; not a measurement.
{"series": "Wet etching by HF with H₃O⁺, with 3 further water molecules: Si–H, with OH or SiH₃ on the centre", "what_changes": "the number of SiH₃ groups on the centre", "about": "These values are gathered from the members' own records, and the series may have further members that aren't given here. A pair of members is compared in the methods that have both. The methods disagree on it if two put it in opposite orders, each by more than any stated margin, and it's otherwise too close to tell if one is within that margin. Signs are counted likewise. A percentage is null where the mean size is within the margin. Agreement between methods doesn't show that they're right.", "quantities": [{"quantity": "the free-energy barrier at 25 °C, in kJ/mol, as the largest rise from the separate reactants, their complex or an intermediate", "methods_and_checks": ["Each cluster is a free molecule, whose name gives the bond that breaks after a dash, or as atoms 1 and 2 of its SMILES, and one step's rate isn't a film's etch rate. The functionals' values are def2-TZVPD single points by PySCF 2.15.1, in SMD water unless another continuum is named, on B3LYP-D4's structures, which a learned potential proposed, and with B3LYP-D4's vibrations. Any CCSD(T) is Psi4 1.11's DLPNO, with MP2's correction to the basis limit and ωB97M-V's solvation. The separate reactants are the cluster alone, and the etchant with its waters, each at 1 mol/L but for water, which is pure. Every method's barrier is along the path whose top is the lowest found by ωB97M-V, though it may start from a minimum beside that path, and every method's highest free energy is on that same path, which needn't be the lowest by the other methods. These calculations missed their check against measurements. ωB97M-V's barriers are 13 kJ/mol (17%) off on average for molecules in water, and order 49 of 53 clearly different pairs rightly, but its differences are about as far off as the measured ones are large. Against films' etch rates it's 27 kJ/mol (30%) off for Si, Ge and their compounds, and 44 (54%) too low for metals' oxides. It orders only 24 of 35 clear pairs of films rightly, and wrongly makes nitride faster than silica in dilute HF, and Ge slower than Si in H₂O₂.", "The etchant's parts start together, and the cost of bringing them together from a dilute bath is left out."], "members": [{"member": "Si(OH)₃–H", "note": "Associative. Its zero leaves out the coming together of HF and H₃O⁺ from a dilute bath, whose free energy is +21 kJ/mol by ωB97M-V at 1 mol/L, from three waters round each.", "ωB97M-V": 72.9, "PBE0-D3(BJ)": 69.8, "r²SCAN-D4": 59.9, "LC-ωPBE-D3(BJ)": 77.5, "CCSD(T)": 77.3, "ωB97M-V in C-PCM": 75.4}, {"member": "Si(SiH₃)(OH)₂–H", "note": "Associative. Its zero leaves out the coming together of HF and H₃O⁺ from a dilute bath, whose free energy is +21 kJ/mol by ωB97M-V at 1 mol/L, from three waters round each.", "ωB97M-V": 67.5, "PBE0-D3(BJ)": 62.2, "r²SCAN-D4": 49.5, "LC-ωPBE-D3(BJ)": 73.0, "CCSD(T)": 72.9, "ωB97M-V in C-PCM": 74.8}, {"member": "Si(SiH₃)₂(OH)–H", "note": "Associative. Its zero leaves out the coming together of HF and H₃O⁺ from a dilute bath, whose free energy is +21 kJ/mol by ωB97M-V at 1 mol/L, from three waters round each.", "ωB97M-V": 67.3, "PBE0-D3(BJ)": 64.4, "r²SCAN-D4": 54.2, "LC-ωPBE-D3(BJ)": 71.1, "CCSD(T)": 74.6, "ωB97M-V in C-PCM": 70.2}, {"member": "Si(SiH₃)₃–H", "note": "Direct. Its zero leaves out the coming together of HF and H₃O⁺ from a dilute bath, whose free energy is +21 kJ/mol by ωB97M-V at 1 mol/L, from three waters round each.", "ωB97M-V": 113.8, "PBE0-D3(BJ)": 113.5, "r²SCAN-D4": 105.1, "LC-ωPBE-D3(BJ)": 117.4, "ωB97M-V in C-PCM": 129.3}], "agreement": {"margin": 4.0, "all methods": {"on_each_member's_sign": {"agree": 4, "disagree": 0}, "on_each_pair's_order": {"agree": 3, "disagree": 1, "too_close_to_tell": 2}}, "PBE0-D3(BJ) against ωB97M-V": {"on_each_member's_sign": {"agree": 4, "disagree": 0}, "on_each_pair's_order": {"agree": 5, "disagree": 0, "too_close_to_tell": 1}, "mean_difference": -2.9, "mean_absolute_difference_as_percent_of_the_mean_size": 3.6, "mean_absolute_difference_in_changes_between_members_as_percent_of_their_mean_size": 10.5}, "r²SCAN-D4 against ωB97M-V": {"on_each_member's_sign": {"agree": 4, "disagree": 0}, "on_each_pair's_order": {"agree": 5, "disagree": 0, "too_close_to_tell": 1}, "mean_difference": -13.2, "mean_absolute_difference_as_percent_of_the_mean_size": 16.4, "mean_absolute_difference_in_changes_between_members_as_percent_of_their_mean_size": 19.3}, "LC-ωPBE-D3(BJ) against ωB97M-V": {"on_each_member's_sign": {"agree": 4, "disagree": 0}, "on_each_pair's_order": {"agree": 5, "disagree": 0, "too_close_to_tell": 1}, "mean_difference": 4.38, "mean_absolute_difference_as_percent_of_the_mean_size": 5.4, "mean_absolute_difference_in_changes_between_members_as_percent_of_their_mean_size": 4.5}, "ωB97M-V in C-PCM against ωB97M-V": {"on_each_member's_sign": {"agree": 4, "disagree": 0}, "on_each_pair's_order": {"agree": 4, "disagree": 0, "too_close_to_tell": 2}, "mean_difference": 7.05, "mean_absolute_difference_as_percent_of_the_mean_size": 8.8, "mean_absolute_difference_in_changes_between_members_as_percent_of_their_mean_size": 30.0}, "CCSD(T) against ωB97M-V": {"on_each_member's_sign": {"agree": 3, "disagree": 0}, "on_each_pair's_order": {"agree": 1, "disagree": 0, "too_close_to_tell": 2}, "mean_difference": 5.7, "mean_absolute_difference_as_percent_of_the_mean_size": 8.2, "mean_absolute_difference_in_changes_between_members_as_percent_of_their_mean_size": null}}}, {"quantity": "the path's highest free energy above the separate reactants at 25 °C, in kJ/mol", "methods_and_checks": ["Each cluster is a free molecule, whose name gives the bond that breaks after a dash, or as atoms 1 and 2 of its SMILES, and one step's rate isn't a film's etch rate. The functionals' values are def2-TZVPD single points by PySCF 2.15.1, in SMD water unless another continuum is named, on B3LYP-D4's structures, which a learned potential proposed, and with B3LYP-D4's vibrations. Any CCSD(T) is Psi4 1.11's DLPNO, with MP2's correction to the basis limit and ωB97M-V's solvation. The separate reactants are the cluster alone, and the etchant with its waters, each at 1 mol/L but for water, which is pure. Every method's barrier is along the path whose top is the lowest found by ωB97M-V, though it may start from a minimum beside that path, and every method's highest free energy is on that same path, which needn't be the lowest by the other methods. These calculations missed their check against measurements. ωB97M-V's barriers are 13 kJ/mol (17%) off on average for molecules in water, and order 49 of 53 clearly different pairs rightly, but its differences are about as far off as the measured ones are large. Against films' etch rates it's 27 kJ/mol (30%) off for Si, Ge and their compounds, and 44 (54%) too low for metals' oxides. It orders only 24 of 35 clear pairs of films rightly, and wrongly makes nitride faster than silica in dilute HF, and Ge slower than Si in H₂O₂.", "The etchant's parts start together, and the cost of bringing them together from a dilute bath is left out."], "members": [{"member": "Si(OH)₃–H", "ωB97M-V": 72.9, "PBE0-D3(BJ)": 69.8, "r²SCAN-D4": 59.9, "LC-ωPBE-D3(BJ)": 77.5, "CCSD(T)": 77.3, "ωB97M-V in C-PCM": 75.4}, {"member": "Si(SiH₃)(OH)₂–H", "ωB97M-V": 67.5, "PBE0-D3(BJ)": 62.2, "r²SCAN-D4": 49.5, "LC-ωPBE-D3(BJ)": 73.0, "CCSD(T)": 72.9, "ωB97M-V in C-PCM": 74.8}, {"member": "Si(SiH₃)₂(OH)–H", "ωB97M-V": 67.3, "PBE0-D3(BJ)": 64.4, "r²SCAN-D4": 54.2, "LC-ωPBE-D3(BJ)": 71.1, "CCSD(T)": 74.6, "ωB97M-V in C-PCM": 70.2}, {"member": "Si(SiH₃)₃–H", "ωB97M-V": 113.8, "PBE0-D3(BJ)": 113.5, "r²SCAN-D4": 105.1, "LC-ωPBE-D3(BJ)": 117.4, "ωB97M-V in C-PCM": 129.3}], "agreement": {"margin": 4.0, "all methods": {"on_each_member's_sign": {"agree": 4, "disagree": 0}, "on_each_pair's_order": {"agree": 3, "disagree": 1, "too_close_to_tell": 2}}, "PBE0-D3(BJ) against ωB97M-V": {"on_each_member's_sign": {"agree": 4, "disagree": 0}, "on_each_pair's_order": {"agree": 5, "disagree": 0, "too_close_to_tell": 1}, "mean_difference": -2.9, "mean_absolute_difference_as_percent_of_the_mean_size": 3.6, "mean_absolute_difference_in_changes_between_members_as_percent_of_their_mean_size": 10.5}, "r²SCAN-D4 against ωB97M-V": {"on_each_member's_sign": {"agree": 4, "disagree": 0}, "on_each_pair's_order": {"agree": 5, "disagree": 0, "too_close_to_tell": 1}, "mean_difference": -13.2, "mean_absolute_difference_as_percent_of_the_mean_size": 16.4, "mean_absolute_difference_in_changes_between_members_as_percent_of_their_mean_size": 19.3}, "LC-ωPBE-D3(BJ) against ωB97M-V": {"on_each_member's_sign": {"agree": 4, "disagree": 0}, "on_each_pair's_order": {"agree": 5, "disagree": 0, "too_close_to_tell": 1}, "mean_difference": 4.38, "mean_absolute_difference_as_percent_of_the_mean_size": 5.4, "mean_absolute_difference_in_changes_between_members_as_percent_of_their_mean_size": 4.5}, "ωB97M-V in C-PCM against ωB97M-V": {"on_each_member's_sign": {"agree": 4, "disagree": 0}, "on_each_pair's_order": {"agree": 4, "disagree": 0, "too_close_to_tell": 2}, "mean_difference": 7.05, "mean_absolute_difference_as_percent_of_the_mean_size": 8.8, "mean_absolute_difference_in_changes_between_members_as_percent_of_their_mean_size": 30.0}, "CCSD(T) against ωB97M-V": {"on_each_member's_sign": {"agree": 3, "disagree": 0}, "on_each_pair's_order": {"agree": 1, "disagree": 0, "too_close_to_tell": 2}, "mean_difference": 5.7, "mean_absolute_difference_as_percent_of_the_mean_size": 8.2, "mean_absolute_difference_in_changes_between_members_as_percent_of_their_mean_size": null}}}]}